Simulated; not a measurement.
{"property": "nucleation of a metal on a surface: a small cluster", "metal": "Ru", "atoms": 2, "substrate": "bare C54-TiSi₂(001)", "series": ["Ru clusters on bare C54-TiSi₂(001), by the number of atoms", "Clusters of 2 atoms on bare C54-TiSi₂(001), by the metal", "Clusters of 2 Ru atoms, by the substrate"], "slab": "The slab was cut from the bulk crystal, with 4 atomic layers. The lowest 2 are held at the bulk's places. Its cell has 96 atoms. This four-layer slab takes a slight (2×1) distortion, which is calculated and not a measured one. This clean face is only metastable. ", "method": "Plane-wave PAW DFT, with a dipole correction, a 3×3 k-mesh and 0.15 eV of Gaussian smearing, from which the energies are extrapolated to none. r²SCAN+rVV10 (cutoff 450 eV) chose the structures. RPBE (420 eV) and PBEsol (420 eV) relaxed those again wherever they give a value, with no wider search. All are on r²SCAN+rVV10's lattice. In the DFT code each final energy had a search for lower electronic states with collinear spins, which doesn't try every magnetic order. There is no spin–orbit, zero-point or thermal term, and no vibrations were calculated. The free atom is in each method's lowest state, which needn't be the real atom's.", "search": "The learned potentials PET-MAD-S v1.6.0 and PET-OMat-S v1.0.0 (with D3) and a third one relaxed 486 random, grown and altered starts, some of them as deep as the lone adatom, and any that split or came within 4.3 Å of its periodic image was dropped. r²SCAN+rVV10 at 450 eV on a 2×2 k-mesh shifted off Γ began to relax 16 of their low structures, and went on with 4, of which 2 had the full settings. A potential also chose some of the relaxations' steps, but every structure here ends on DFT's own forces (at most 0.06 eV/Å, or 0.08 in the other relaxed methods). The lone adatom was relaxed from a structure that another search had found.", "definitions": "On the learned potentials most of this metal's clusters break bonds of this surface, so flat and heaped ones aren't compared. The energies are of the lowest structure that was met by relaxing clusters onto the surface, and include any reaction, so the binding against free atoms is only a lower bound. A positive binding is a gain.", "known_errors": "This method missed our own marks against measurements. In r²SCAN+rVV10, dimers' binding on metals had a median error of 47% (0.09 eV; always guessing the measured median gives 34%), too strong in 6 of 14, with the right sign in 10 of 11 changes over 0.1 eV. Lone atoms' binding, nearly all on metals, had a median error of 26% (0.53 eV; always guessing the measured median gives 15%), too strong in 21 of 26, with the right sign in 48 of 62 changes over 0.1 eV. Whether the flat cluster of six is the lower gave the observed wetting in 50 of 59 pairs, and wrongly said 'wets' in 9 and 'does not wet' in 0, while guessing that metals alone are wetted gets 50. No nitride, silica or passivated face was among these. A search of twice the effort from another seed, on 5 random pairs of this sort, ended over 0.1 eV lower for 3 of 10 structures and as much higher for 1 (by at most 0.6 eV, or 4% of that one's binding against free atoms).", "doubts": ["Some of these results are doubtful; see the notes after them."], "energies_eV": {"binding per atom, against lone adatoms": {"r²SCAN+rVV10": 0.07, "RPBE": 0.17, "PBEsol": 0.46}, "energy per atom over the bulk metal": {"r²SCAN+rVV10": -1.44, "RPBE": -1.1, "PBEsol": -1.13}, "binding per atom, against free atoms": {"r²SCAN+rVV10": 8.11, "RPBE": 7.08, "PBEsol": 8.9}}, "agreement_on_the_sign": {"binding per atom, against lone adatoms": "all 3 methods agree"}, "structures_in_r²SCAN+rVV10": {"surface_cell_ang": [[12.55, 0.0], [-1.76, 12.49]], "lowest": {"shape": "a line", "distances_between_neighbours_ang": [2.71], "each_atom's_nearest_in_the_slab_ang": ["Si 2.33, Si 2.35, Si 2.38, Si 2.42, Si 2.53, Ti 2.57", "Si 2.34, Si 2.36, Si 2.38, Si 2.46, Si 2.50, Ti 2.51"], "heights_over_the_clean_slab's_highest_atom_but_H_ang": [-0.31, -0.19], "slab_bonds_parted": {"Si–Si": 6, "Si–Ti": 4}, "largest_move_of_a_slab_atom_but_H_ang": 1.53, "bader_charge_e": -2.64, "atoms'_Hirshfeld_moments_muB": [0.0, 0.0], "moment_of_the_cell_muB": 0.0, "work_function_eV": 4.17, "binding_within_the_cluster_lifted_off_and_frozen_eV": 1.87, "binding_of_that_frozen_cluster_to_the_slab_eV": 14.35, "distance_to_its_periodic_image_ang": 10.0, "atoms_from_its_middle_ang": ["Ru -1.28 -0.43 -0.06", "Ru 1.28 0.43 0.06"], "nearest_slab_atoms_ang": ["Si -2.52 -0.06 -2.00", "Si 2.97 -0.76 1.16", "Si -1.82 -2.37 1.16", "Si -0.55 1.50 1.11", "Si 1.99 1.45 -1.97", "Si 0.29 -0.70 -1.88", "Si 3.62 1.30 -0.01", "Ti 1.61 2.91 0.24", "Si -3.70 -1.17 0.10", "Ti -3.15 1.32 0.18", "Ti 0.77 -2.20 0.36", "Ti -1.58 -2.73 -1.83", "Ti 2.95 -1.17 -1.81", "Ti -0.66 1.94 -1.83"]}}, "lone_adatom": {"binding_against_the_free_atom_eV": {"r²SCAN+rVV10": 8.04, "RPBE": 6.91, "PBEsol": 8.43}, "in_r²SCAN+rVV10": {"each_atom's_nearest_in_the_slab_ang": ["Si 2.31, Si 2.36, Si 2.37, Si 2.43, Si 2.61"], "heights_over_the_clean_slab's_highest_atom_but_H_ang": [-0.34], "slab_bonds_parted": {"Si–Si": 8, "Si–Ti": 4}, "largest_move_of_a_slab_atom_but_H_ang": 1.38, "bader_charge_e": -1.17, "atoms'_Hirshfeld_moments_muB": [0.0], "moment_of_the_cell_muB": 0.0, "work_function_eV": 4.23}}, "free_atom's_unpaired_electrons": {"r²SCAN+rVV10": 4.0, "RPBE": 4.0, "PBEsol": 4.0}, "bulk_metal_cohesive_energy_eV": {"r²SCAN+rVV10": 6.67, "RPBE": 5.98, "PBEsol": 7.77}, "clean_slab_in_r²SCAN+rVV10": {"work_function_eV": 3.84}, "notes_on_the_results": {"doubts": ["Under the lone adatom, a slab atom over 4.5 Å away moved by 1.2 Å, so its energy may include a change of the surface itself.", "On the learned potentials, bonds of the slab parted under 78% of the clusters of four that were let down on it. Such structures are many, so a lower one may well have been missed, for the lone adatom too."]}, "run_times": ["relaxations with a learned potential, and not DFT, 3 runs (97 to 98 atoms): 7 to 23 s each on one shared H100.", "search for a cluster's structures on the learned potential PET-MAD-S v1.6.0, 2 runs (97 to 98 atoms): 554 to 1,253 s each on 8 vCPUs (AMD EPYC).", "search for a cluster's structures on the learned potential PET-OMat-S v1.0.0, 2 runs (97 to 98 atoms): 227 to 699 s each on 8 vCPUs (AMD EPYC, Intel Xeon).", "r²SCAN+rVV10 points of a first look at a cluster, in the DFT code, 10 runs (97 to 98 atoms): 118 to 721 s each on 16 vCPUs (AMD EPYC, Intel Xeon).", "r²SCAN+rVV10 points of a first look at a cluster (first steps chosen on PET-MAD-S v1.6.0, corrected to them), in the DFT code, 2 runs (97 to 98 atoms): 150 to 333 s each on 16 vCPUs (AMD EPYC).", "r²SCAN+rVV10 points of a first look at a cluster (first steps chosen on PET-OMat-S v1.0.0, corrected to them), in the DFT code, 4 runs (97 to 98 atoms): 157 to 318 s each on 16 vCPUs (AMD EPYC, Intel Xeon).", "r²SCAN+rVV10 points that relax a cluster (first steps chosen on PET-MAD-S v1.6.0, corrected to them), in the DFT code (98 atoms): 146 s on 8 vCPUs (AMD EPYC).", "r²SCAN+rVV10 points that relax a cluster, with the search for lower states (first steps chosen on PET-MAD-S v1.6.0, corrected to them), in the DFT code (98 atoms): 364 s on 32 vCPUs (AMD EPYC).", "search for a cluster's structures at the lone adatom's depth, on the learned potential PET-MAD-S v1.6.0, 2 runs (98 atoms): 159 to 281 s each on 16 vCPUs (AMD EPYC, Intel Xeon).", "search for a cluster's structures at the lone adatom's depth, on the learned potential PET-OMat-S v1.0.0, 2 runs (98 atoms): 98 to 108 s each on 16 vCPUs (AMD EPYC, Intel Xeon).", "r²SCAN+rVV10 points of a first look at a cluster (first steps chosen on PET-MAD-S v1.6.0, corrected to them), in the DFT code, 4 runs (98 atoms): 23 to 29 s each on one H100.", "r²SCAN+rVV10 points of a first look at a cluster (first steps chosen on PET-OMat-S v1.0.0, corrected to them), in the DFT code, 3 runs (98 atoms): 20 to 25 s each on one H100.", "r²SCAN+rVV10 points that relax a cluster (first steps chosen on PET-MAD-S v1.6.0, corrected to them), in the DFT code (98 atoms): 16 s on one H100.", "r²SCAN+rVV10 points that relax a cluster (first steps chosen on PET-OMat-S v1.0.0, corrected to them), in the DFT code (98 atoms): 17 s on one H100.", "r²SCAN+rVV10 points that relax a cluster, with the search for lower states (first steps chosen on PET-MAD-S v1.6.0, corrected to them), in the DFT code (98 atoms): 67 s on one H100.", "RPBE points that relax a cluster, with the search for lower states (first steps chosen on PET-MAD-S v1.6.0, corrected to them), in the DFT code (98 atoms): 47 s on one H100.", "PBEsol points that relax a cluster, with the search for lower states (first steps chosen on PET-MAD-S v1.6.0, corrected to them), in the DFT code (98 atoms): 31 s on one H100.", "r²SCAN+rVV10 single points of a cluster lifted off its slab, with the search for lower states, in the DFT code (2 atoms): 14 s on one H100.", "r²SCAN+rVV10 relaxation of a clean slab (96 atoms): 940 s on 16 vCPUs (AMD EPYC).", "test of whether clusters break a slab's bonds, on the learned potential PET-MAD-S v1.6.0 (100 atoms): 406 s on 4 vCPUs (AMD EPYC).", "test of whether clusters break a slab's bonds, on the learned potential PET-OMat-S v1.0.0 (100 atoms): 248 s on 4 vCPUs (AMD EPYC).", "drawing of a cluster's random starts, 5 runs (97 to 99 atoms): 2 to 3 s each on 4 vCPUs (AMD EPYC).", "r²SCAN+rVV10 points that relax a cluster (first steps chosen on PET-OMat-S v1.0.0, corrected to them), in the DFT code (97 atoms): 160 s on 8 vCPUs (AMD EPYC).", "r²SCAN+rVV10 points that relax a cluster, with the search for lower states, in the DFT code (97 atoms): 824 s on 32 vCPUs (AMD EPYC).", "r²SCAN+rVV10 points that relax a cluster, with the search for lower states (first steps chosen on PET-OMat-S v1.0.0, corrected to them), in the DFT code (97 atoms): 326 s on 32 vCPUs (AMD EPYC).", "RPBE relaxation of a clean slab, 2 runs (96 atoms): 62 to 275 s each on 16 vCPUs (AMD EPYC).", "RPBE points that relax a cluster, with the search for lower states, in the DFT code (97 atoms): 194 s on 32 vCPUs (AMD EPYC).", "PBEsol relaxation of a clean slab, 2 runs (96 atoms): 104 to 673 s each on 16 vCPUs (Intel Xeon).", "PBEsol points that relax a cluster, with the search for lower states, in the DFT code (97 atoms): 251 s on 32 vCPUs (Intel Xeon).", "r²SCAN+rVV10 points that relax a cluster, with the search for lower states, in the DFT code (97 atoms): 40 s on one H100.", "RPBE points that relax a cluster, with the search for lower states, in the DFT code (97 atoms): 33 s on one H100.", "PBEsol points that relax a cluster, with the search for lower states, in the DFT code (97 atoms): 28 s on one H100.", "r²SCAN+rVV10 single point of a clean slab, with the search for lower states, in the DFT code (96 atoms): 732 s on 16 vCPUs (AMD EPYC).", "r²SCAN+rVV10 states of a free atom in the DFT code (1 atoms): 40 s on 8 vCPUs (AMD EPYC).", "r²SCAN+rVV10 relaxation of a bulk metal in the DFT code (2 atoms): 12 s on 8 vCPUs (AMD EPYC).", "RPBE single point of a clean slab, with the search for lower states, in the DFT code (96 atoms): 512 s on 16 vCPUs (AMD EPYC).", "RPBE states of a free atom in the DFT code (1 atoms): 16 s on 8 vCPUs (AMD EPYC).", "RPBE relaxation of a bulk metal in the DFT code (2 atoms): 8 s on 8 vCPUs (AMD EPYC).", "PBEsol single point of a clean slab, with the search for lower states, in the DFT code (96 atoms): 414 s on 16 vCPUs (Intel Xeon).", "PBEsol states of a free atom in the DFT code (1 atoms): 14 s on 8 vCPUs (AMD EPYC).", "PBEsol relaxation of a bulk metal in the DFT code (2 atoms): 8 s on 8 vCPUs (AMD EPYC)."]}